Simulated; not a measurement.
{"property": "binding of a point defect to a dislocation", "host": "Pt", "host_structure": "fcc", "dislocation": "1/2⟨110⟩ 60° dislocation", "burgers_vector": "1/2⟨110⟩, 2.77 Å long", "line": "⟨110⟩", "glide_plane": "{111}", "defect": "Zn in place of Pt", "series": ["Substitutes for Pt, and its vacancy, at the 1/2⟨110⟩ 60° dislocation in Pt, by defect", "Zn in place of Pt at the dislocations of Pt, by dislocation", "Substitutional Zn at the 1/2⟨110⟩ 60° dislocation in fcc elements, by host"], "definition": "The defect's energy in the perfect crystal less that at its best place found at the core, each over the same cell without it, so that a positive value means attraction. The defect is defined by the atoms added and removed, and may take any shape.", "cell": "A periodic cell of 630 atoms, 8.3 Å long along the line, has two straight dislocations of opposite sign. Each lies 22 Å from the nearest other, and the cell was strained to cancel its mean normal stresses across the line, which leaves shear stresses of up to 0.9 GPa. Like dislocations repeat every 42 Å on a glide plane, which makes a split or spread core narrower than a lone one. One dislocation takes the defect.", "method": "Plane-wave PAW DFT in our DFT code, at 0 K, with no vibrations or spin–orbit coupling. Every run has a cutoff of 330 eV (the middle of its fade, and below the program's default for many elements), with our DFT code's larger frozen core for Pt, and Gaussian smearing of 0.25 eV. PBEsol relaxed the structures, at its own lattice. The values in r²SCAN and RPBE are single points on those, scaled to each one's own volume. Each supercell's energy follows our DFT code's search for lower electronic states, magnetic ones included. The reference is a perfect supercell of 243 atoms with the same length along the line. Forces are under 0.02 eV/Å, with the atoms over 11 Å across the line from the defect held, on a 1×1×2 k-mesh that is shifted by a quarter step. Half-shifted meshes of 2×2×8 and 3×3×8 in the two cells, run from the same moments with no new search, change PBEsol's binding by -0.02 eV, which is added to each method's value. They also decide between places within 0.08 eV.", "search": "At the core the learned potential PET-MAD made 37 relaxations, from unlike sites and from random leaps. DFT relaxed 6 structures: the lowest of those and some sites picked for their strain or bonding. The perfect crystal was searched likewise, with 1 in DFT.", "known_errors": "This kind of calculation narrowly missed its check against measurements. r²SCAN gave 9 of 13 bindings within a factor of 1.5 (median error 18%), while H in Al, N in Fe, O in Ta and Ag in Al were 36 to 70% too weak. Differences between like cases had 13 of 16 signs right, but a median error of 53%, where 50% was allowed. That covers only the hosts Al, Fe, Ni, Cu, Ag, Ta and W. In a test with embedded-atom potentials, this cell bound a vacancy 15% more strongly in Al and 26% more strongly in Cu than a cell over twice as wide. In 5 DFT repeats, a line at least half as long again changed the binding by 0.015 eV (3%) on average. In 11 random cases, a search twice as wide and from another seed changed none by over 0.03 eV (3%). On nine bindings in Al, Cu, Mo and W, eight of them in smaller cells, r²SCAN in VASP differed by 0.012 eV (2%) on average, and by at most 0.035 eV (9%). On 27 in Al, Nb and Ta it differed by 0.029 eV (4%) on average, and most for Fe, whose moments differed too: by 0.12 eV (14%) in Ta, and by 0.23 eV in Nb, where our DFT code found no binding. In 58 tests of r²SCAN, PBEsol and RPBE on small cells, these settings gave forces within 0.5% of those at 600 eV with the default cores.", "doubts": ["Some of these results are doubtful; see the notes after them."], "binding_energy_eV": {"PBEsol": 0.0, "r²SCAN": -0.02, "RPBE": -0.01}, "agreement": "At least one is within 0.03 eV of zero, so the sign is unsure. They span 0.02 eV, or 200% of their mean size.", "by_place": {"about": "PBEsol's binding at each unlike place that it relaxed, on the relaxations' mesh, plus the finer meshes' change of the best place's binding. So the other rows can be 0.1 eV off.", "columns": ["x from the core's middle (Å)", "y", "the clean site's volume (% over the crystal's)", "nearest atoms", "binding (eV)"], "rows": [[3.4, -2.6, -1.1, "12 Pt at 2.65–2.77 Å", 0.0], [-7.7, -11.7, -0.2, "12 Pt at 2.71–2.78 Å", -0.01, "between the dislocations"], [1.0, 1.9, 7.7, "11 Pt at 2.60–3.06 Å", -0.01], [-1.3, -2.7, -1.1, "12 Pt at 2.64–2.81 Å", -0.02], [2.5, -0.4, -0.4, "11 Pt at 2.54–2.84 Å", -0.05], [-2.0, -0.4, -1.8, "11 Pt at 2.56–2.83 Å", -0.07]]}, "structures_in_PBEsol": {"about": "Of the main states. Atoms are given in Å from the guest, with z along the line, and at the core y normal to {111}. The crystal's nearest neighbours are 2.77 Å apart. A Löwdin charge depends on its basis, and suits only a comparison of the two places.", "clean_core": {"atoms_unlike_the_crystal's_by_common_neighbour_analysis_in_2.77_ang_of_line": {"hcp": 4, "other": 3}}, "at_the_core": {"ang_from_the_core's_middle": 4.3, "side": "the extra half-plane's (compressed)", "clean_site's_Voronoi_volume_percent_over_the_crystal's": -1.1, "nearest_atoms": "12 Pt at 2.65–2.77 Å", "ang_off_its_site": 0.02, "host_atoms_that_moved_over_0.3_bonds": 0, "Lowdin_charge_e": 1.01, "moment_added_to_the_cell_muB": 0.0, "atoms": ["Zn 0.00 0.00 0.00", "Pt -2.31 -0.07 -1.29", "Pt 2.32 0.10 1.29", "Pt 0.01 -0.02 -2.73", "Pt 0.81 -2.24 1.34", "Pt 0.01 -0.02 2.74", "Pt -2.32 -0.08 1.45", "Pt 2.33 0.09 -1.45", "Pt 1.45 2.34 -0.09", "Pt -0.85 2.24 -1.36", "Pt 0.81 -2.24 -1.40", "Pt -1.52 -2.31 0.03", "Pt -0.84 2.23 1.42", "Pt 3.17 -2.16 -0.09", "Pt -3.11 2.26 0.14", "Pt 1.45 2.35 2.68", "Pt -1.53 -2.34 -2.74", "Pt -1.53 -2.34 2.80", "Pt 1.45 2.35 -2.86"]}, "in_the_perfect_crystal": {"nearest_atoms": "12 Pt at 2.73–2.75 Å", "ang_off_its_site": 0.0, "host_atoms_that_moved_over_0.3_bonds": 0, "Lowdin_charge_e": 1.01, "moment_added_to_the_cell_muB": 0.0, "atoms": ["Zn 0.00 0.00 0.00", "Pt 0.00 0.00 -2.73", "Pt 0.00 0.00 2.73", "Pt 1.58 2.23 0.00", "Pt -1.58 -2.23 0.00", "Pt -0.79 2.24 1.37", "Pt 0.79 -2.24 -1.37", "Pt -2.38 0.00 -1.37", "Pt 2.38 0.00 1.37", "Pt -2.38 0.00 1.37", "Pt 2.38 0.00 -1.37", "Pt 0.79 -2.24 1.37", "Pt -0.79 2.24 -1.37", "Pt -1.60 -2.26 2.77", "Pt 1.60 2.26 -2.77", "Pt 1.60 2.26 2.77", "Pt -3.20 2.26 0.00", "Pt -1.60 -2.26 -2.77", "Pt 3.20 -2.26 0.00"]}}, "notes_on_the_results": {"doubts": ["The defect is hardly bound or is repelled, so the value is only that of the best place tried, 4 Å from the core's middle, and would tend to zero farther out."]}, "run_times": ["PBEsol relaxation of the host alone in the dipole's cell, with a search for lower electronic states, in our DFT code (630 atoms): 167 s on one H200.", "a search of a defect's sites and shapes, with the learned potential PET-MAD, 2 runs (243 to 630 atoms): 86 to 212 s each on 16 vCPUs (AMD EPYC, Intel Xeon).", "PBEsol relaxation of the defect in the dipole's cell, with a search for lower electronic states, in our DFT code, 3 runs (630 atoms): 157 to 163 s each on one H200.", "PBEsol relaxation of the defect in the dipole's cell, with a search for lower electronic states, in our DFT code, 3 runs (630 atoms): 156 to 170 s each on one H100.", "PBEsol single point of the host alone in the dipole's cell, on a finer mesh, in our DFT code (630 atoms): 90 s on one H200.", "PBEsol single point of the defect in the dipole's cell, on a finer mesh, in our DFT code (630 atoms): 114 s on one H100.", "PBEsol single point of the defect in the dipole's cell, on a finer mesh, in our DFT code, 2 runs (630 atoms): 87 s each on one H200.", "r²SCAN single point of the defect in the dipole's cell, with a search for lower electronic states, in our DFT code (630 atoms): 271 s on one H100.", "r²SCAN single point of the host alone in the dipole's cell, with a search for lower electronic states, in our DFT code (630 atoms): 267 s on one H100.", "RPBE single point of the defect in the dipole's cell, with a search for lower electronic states, in our DFT code (630 atoms): 139 s on one H100.", "RPBE single point of the host alone in the dipole's cell, with a search for lower electronic states, in our DFT code (630 atoms): 136 s on one H100.", "PBEsol relaxation of the host alone in the perfect supercell, with a search for lower electronic states, in our DFT code (243 atoms): 576 s on 16 vCPUs (AMD EPYC).", "PBEsol relaxation of the defect in the perfect supercell, with a search for lower electronic states, in our DFT code (243 atoms): 651 s on 16 vCPUs (AMD EPYC).", "PBEsol single point of the host alone in the perfect supercell, on a finer mesh, in our DFT code (243 atoms): 25 s on one H200.", "PBEsol single point of the defect in the perfect supercell, on a finer mesh, in our DFT code (243 atoms): 27 s on one H100.", "r²SCAN single point of the defect in the perfect supercell, with a search for lower electronic states, in our DFT code (243 atoms): 1,344 s on 16 vCPUs (AMD EPYC).", "r²SCAN single point of the host alone in the perfect supercell, with a search for lower electronic states, in our DFT code (243 atoms): 1,167 s on 16 vCPUs (AMD EPYC).", "RPBE single point of the defect in the perfect supercell, with a search for lower electronic states, in our DFT code (243 atoms): 563 s on 16 vCPUs (AMD EPYC).", "RPBE single point of the host alone in the perfect supercell, with a search for lower electronic states, in our DFT code (243 atoms): 668 s on 16 vCPUs (AMD EPYC)."]}